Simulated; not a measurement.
{"formula": "MgSb", "space_group": "Pbca", "property": "orbital make-up of the electronic states", "method": {"name": "r²SCAN+rVV10, with Löwdin's projections of the states", "program": "our DFT code", "known_error": "In our tests on 61 crystals, our DFT code and VASP agreed within 0.05 eV on a centre and 1 point on a share nine times in ten, but another choice of orbitals often changes a share by 10 to 60% of itself, and typically moves a centre by 0.1 eV, or by 0.3 for an early metal's d and 0.7 for a metal's p."}, "notes": ["Our DFT code projects the states on free atoms' orbitals, made orthogonal by Löwdin's method, and our own script averages over energy, so counts and shares are approximate.", "A shell's centre is the mean energy of the middle 80% of its filled states, over all its element's atoms, and its marks are the means around their 10% and 90% points. Its count includes its share of the bonds, so a formally empty shell has one too.", "Energies are from the valence-band top, and states are counted down to −17 eV. A shell may have gaps between its marks, so its centre is a mean and needn't be a level. Weight in a distant band can pull a mark far out, and the centre too.", "The shares of the highest filled and the lowest empty state are means over any states that are degenerate with them. Those within 0.3 eV can differ, since a flatter band nearby can outweigh that state.", "These states are calculated without spin–orbit coupling, which would split Sb 5p.", "The remaining notes are on the crystal's structure and ground state.", "Without spin–orbit coupling, a narrow gap in r²SCAN+rVV10 of a compound of Sb, Te, Hg or Tl can be too wide as well as too narrow."], "caution": "Some of these results are doubtful; see the notes after them.", "values": {"filled_shells": {"Sb 5s": {"electrons_per_atom": 1.8, "centre_eV": -8.92, "lower_mark_eV": -10.2, "upper_mark_eV": -5.9}, "Sb 5p": {"electrons_per_atom": 4.3, "centre_eV": -2.1, "lower_mark_eV": -4.3, "upper_mark_eV": -0.6}}, "shares_within_0.3_eV_of_the_valence_band_top_percent": {"Sb 5p": 93, "Sb 5s": 1, "the rest": 7}, "shares_within_0.3_eV_of_the_conduction_band_bottom_percent": {"Sb 5p": 45, "Sb 5s": 11, "the rest": 44}, "shares_of_the_highest_filled_state_percent": {"Sb 5p": 93, "the rest": 6}, "shares_of_the_lowest_empty_state_percent": {"Sb 5p": 39, "Sb 5s": 13, "the rest": 48}}, "structure": {"cell": {"a": 6.295, "b": 8.444, "c": 8.501}, "sites": [["Mg", "8c", 0.0302, 0.1227, 0.1439], ["Sb", "8c", 0.1534, 0.5742, 0.9016]], "relaxed_in": "r²SCAN+rVV10", "starting_structure": "a guess, made by putting other elements into another crystal's structure, and relaxing or resizing it with learned potentials"}, "ground_state": {"method": "r²SCAN+rVV10", "program": "our DFT code", "energy_above_hull_meV_per_atom": 44, "magnetic_order": "none"}, "notes_on_the_results": {"notes": ["The rest of the states lies in shells that aren't named, such as most elements' outer s, or in no orbital, as between the atoms. At the conduction-band bottom it is so large that the named shells are a poor description. Most metals' empty p shells aren't projected on, so their neighbours' counts and shares take in part of that weight."]}, "run_times": {"this_property": ["Our DFT code, r²SCAN+rVV10 single point with density of states (16 atoms, 36 k-points, 441-point k-mesh for the density of states): 30 s on 16 vCPUs (AMD EPYC)."]}}